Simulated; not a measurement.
{"material": "Pna2₁ MgSiN₂(100) on Pbam PbZrO₃(100)", "family": "junctions of semiconductors and insulators", "design": {"substrate": "PbZrO3", "film": "MgSiN2", "fit": 1}, "method": "One abrupt interface between two stoichiometric slabs in vacuum, at 0 K, with the film strained to the substrate. Indices are on the axes of each space group's standard setting. Each crystal was relaxed beforehand in r²SCAN+rVV10 in VASP. The learned potential PET-MAD ranked its faces and endings, and with D3 chose the arrangement, and but for magnetic metals and some other magnets set the film's thinning and inner displacements and each slab's far face, which DFT holds as they are. r²SCAN+rVV10 in our DFT code (PAW, 480 eV, dipole correction) relaxed up to 6 Å on each side of the interface, and the same atoms of each slab alone, for up to three pairs of endings. The values are those of the pair with the highest work of separation less the cost of its two cuts, which is the potential's less what the bare slabs gain in DFT. Band edges are those of the unstrained bulk crystals in HSE06, plus any spin–orbit shift from r²SCAN in VASP, lined up by the atoms' potentials in each slab's middle, and followed to the interface along any field there.", "check_against_measurements": {"summary": "The valence offsets were compared with published measurements on 103 pairs, whatever face was measured, and the conduction offsets on 40, many of them derived from measured gaps. They were 0.91 and 0.93 eV off (root mean square). Half of the valence offsets were within 0.38 eV, but 19 missed by over 1 eV, and the worst by 3.9 eV. Sorted afterwards, those with a face that is said to be made neutral by a partly filled plane, or with a warning of a field, did no better than predicting no change, and those with a gap of over 6 eV were about 1.2 eV off. The work and the dipole are unchecked. About a fifth of the library was added after this comparison: most of its magnets, ordered alloys and semimetals, every crystal of over 24 atoms, and those with Pr, Nd or a noble gas.", "properties": {"valence offset": {"bar": "missed, with a mean error in a change of 0.92 eV, against a bar of 0.35 and 1.76 for predicting no change", "least_change_taken_as_resolved": "0.95 eV"}, "conduction offset": {"bar": "missed, with a mean error in a change of 0.70 eV, against a bar of 0.35 and 1.42 for predicting no change", "least_change_taken_as_resolved": "0.95 eV"}}}, "warnings": ["Only those faces of PbZrO₃ that have small cells were tried, so it may have one of lower energy.", "Nothing tests how far the two crystals would react in time, or whether this interface could be grown. Other faces, endings or oxygen contents can give very different values."], "caution": "Some of these results are doubtful; see the notes after them.", "substrate": {"formula": "PbZrO3", "space_group": "Pbam", "lattice_lengths_A": [5.88, 11.804, 8.193], "face": "(100)", "cells_in_the_ending": 1, "outer_planes_before_relaxing": "O₂, Pb₂Zr₂ at 0.4 Å, O₆ at 1.7 Å, O₂ at 1.9 Å (the cut goes through a plane of Pb₃Zr₄O₃, and leaves it partly filled, with Pb₂Zr₂O)", "on_the_relaxed_bare_face": "each element's outermost atom lies at a depth of 0.0 Å for O, 0.6 Å for Zr and 0.8 Å for Pb", "hse06_gap_eV": 3.53, "r2scan_rvv10_gap_without_spin_orbit_coupling_eV": 3.12, "spin_orbit_coupling_included": true, "bare_ionisation_energy_eV": 5.63, "bare_electron_affinity_eV": 2.1}, "film": {"formula": "MgSiN2", "space_group": "Pna2_1", "lattice_lengths_A": [5.261, 6.445, 4.974], "face": "(100)", "cells_in_the_ending": 1, "outer_planes_before_relaxing": "MgSiN, N at 0.3 Å, MgSiN at 0.9 Å, N at 1.1 Å", "on_the_relaxed_bare_face": "each element's outermost atom lies at a depth of 0.0 Å for N, 0.0 Å for Mg and 0.5 Å for Si", "note": "The lattice lengths are the unstrained crystal's, and the bare levels the strained film's.", "hse06_gap_eV": 5.59, "r2scan_rvv10_gap_without_spin_orbit_coupling_eV": 4.77, "spin_orbit_coupling_included": false, "bare_ionisation_energy_eV": 6.33, "bare_electron_affinity_eV": 0.75}, "fit": "3 cells of MgSiN₂(100) on 1 of PbZrO₃(100), with [01-1] along [001], in 96.7 Å² and 308 atoms; the film is strained by +4.5% and −3.8% in the plane and −1.2% along its normal", "values": {"valence_offset_eV": -0.41, "conduction_offset_eV": 1.64, "work_of_separation_J_per_m2": 0.99, "shortest_distance_across_A": 1.68, "interface_dipole_eV": 0.29, "alignment": "straddling (type I), with the lower conduction edge in PbZrO₃ and the higher valence edge in PbZrO₃"}, "standard_errors": {"valence_offset_eV": 0.16, "conduction_offset_eV": 0.16, "interface_dipole_eV": 0.1, "shortest_distance_across_A": 0.02}, "definitions": {"valence_offset_eV": "The film's valence edge less the substrate's.", "conduction_offset_eV": "The film's conduction edge less the substrate's.", "work_of_separation_J_per_m2": "The energy to part the interface into two relaxed slabs, with the film still strained.", "shortest_distance_across_A": "The shortest distance between an atom of the substrate and one of the film.", "interface_dipole_eV": "How far joining raises the film's levels against the substrate's, from where a common vacuum level puts them.", "standard_errors": "Rough allowances for tied endings, a field in a slab, charge in r²SCAN's bands or a semimetal's gap on the k-mesh. They aren't statistical, and leave out the method's own error."}, "search": ["the learned potential PET-MAD, with D3's dispersion, relaxed 32 placings of 2 pairs of endings, and has a work of separation of 0.99 J/m² for this one", "PbZrO₃ ends, before relaxing and in one cell of its face, in O₂, Pb₂Zr₂ at 0.4 Å, O₆ at 1.7 Å, O₂ at 1.9 Å (the cut goes through a plane of Pb₃Zr₄O₃, and leaves it partly filled, with Pb₂Zr₂O)", "MgSiN₂ ends, before relaxing and in one cell of its face, in MgSiN, N at 0.3 Å, MgSiN at 0.9 Å, N at 1.1 Å"], "other_endings": ["in the same DFT with PbZrO₃ ending in PbO₂, PbZr₂ at 0.4 Å, O₆ at 1.7 Å, O₂ at 1.9 Å (the cut goes through a plane of Pb₂Zr₄O₂, and leaves it partly filled, with PbZr₂O₂), which ranks 0.00 J/m² behind: valence offset −0.74 eV, conduction offset +1.31 eV, dipole +0.10 eV and work of separation 0.98 J/m², with a bare ionisation energy of 5.50 eV for PbZrO₃ and Si–O nearest across (its joined cell's furthest atom, of O, moved 1.11 Å; less sure, for the start of a reaction or of mixing)", "another pair of endings ties with the first, in this ranking or in the potential's alone, so its values could have come first"], "bonding": "shortest distance across 1.68 Å (Si–O, the film's atom first); contacts within 1.17 times their covalent radii and 0.7 Å of both atoms' shortest: Si–O 1.0 per nm² at 1.68 Å, Mg–O 1.0 per nm² at 2.01 Å, N–Zr 1.0 per nm² at 2.16 Å, N–Pb 1.0 per nm² at 2.50 Å, Mg–Pb 1.0 per nm² at 2.95 Å", "structure": {"cell_A": [[8.193, 0.0, 0.0], [0.0, 11.804, 0.0], [0.0, 0.0, 53.76]], "symbols": "O O Zr Zr Pb Pb O O O O O O O O O Pb Pb O Zr Zr Zr Zr O Pb Pb O O O O O O O O O O Pb Pb O Zr Zr Zr Zr O Pb Pb O O O O O O O O O O Pb Pb O Zr Zr Zr Zr O Pb Pb O O O O O O O O O O Pb Pb O Zr Zr Zr Zr O Pb Pb O O O O O O O O O O Pb Pb O Zr Zr Zr Zr O Pb Pb O O O O O O O O O O Pb Pb O Zr Zr Zr Zr O Pb Pb O O O O O O O O O Pb Pb Zr Zr O O N Mg Si N N Si Mg N N Mg Si N N Si Mg N N Mg Si N N Si Mg N N Mg Si N N Si Mg N N Mg Si N N Si Mg N N Mg Si N N Si Mg N N Mg Si N N Si Mg N N Mg Si N N Si Mg N N Mg Si N N Si Mg N N Mg Si N N Si Mg N N Mg Si N N Si Mg N N Mg Si N N Si Mg N N Mg Si N N Si Mg N N Mg Si N N Si Mg N N Mg Si N N Si Mg N N Mg Si N N Si Mg N N Mg Si N N Si Mg N N Mg Si N N Si Mg N N Mg Si N N Si Mg N N Mg Si N N Si Mg N N Mg Si N N Si Mg N", "substrate_atoms": 140, "positions_from_the_learned_potential_A": [[0.01, 1.43, 7.01], [4.1, 1.38, 7.07], [2.07, 1.3, 7.62], [6.13, 1.26, 7.61], [8.16, 4.05, 7.77], [4.18, 4.57, 7.83], [1.9, 2.95, 8.63], [6.3, 2.93, 8.59], [5.84, 5.67, 8.79], [2.52, 5.72, 8.81], [6.1, 11.78, 8.99], [2.06, 11.71, 8.9], [6.6, 8.8, 9.09], [1.73, 8.58, 9.32], [0.02, 4.57, 9.98], [3.66, 7.38, 9.96], [8.13, 7.49, 8.47], [4.12, 3.99, 10.21], [6.16, 10.19, 10.37], [1.99, 10.26, 10.39], [6.13, 4.52, 10.46], [2.07, 4.44, 10.43], [4.07, 9.98, 10.55], [8.17, 1.46, 10.71], [4.15, 1.39, 10.75], [8.19, 10.74, 10.82], [6.38, 2.8, 11.65], [1.81, 2.85, 11.7], [2.43, 0.03, 11.86], [5.75, 0.02, 11.88], [2.3, 5.98, 11.74], [5.98, 5.85, 11.92], [1.86, 9.05, 12.15], [6.35, 9.03, 12.12], [0.0, 1.11, 13.04], [4.1, 10.35, 13.06], [0.0, 10.28, 13.1], [4.1, 1.86, 13.19], [2.05, 7.37, 13.29], [6.14, 7.37, 13.29], [2.05, 1.47, 13.39], [6.14, 1.47, 13.39], [4.1, 7.76, 13.49], [0.0, 4.38, 13.58], [4.1, 4.45, 13.62], [0.0, 7.01, 13.63], [1.79, 3.09, 14.63], [6.41, 3.09, 14.63], [5.75, 5.9, 14.81], [2.44, 5.9, 14.81], [5.96, 0.0, 14.81], [2.23, 0.0, 14.81], [6.41, 8.72, 14.99], [1.79, 8.72, 14.99], [0.0, 4.79, 15.98], [4.1, 7.35, 16.0], [0.0, 7.42, 16.04], [4.1, 4.04, 16.13], [6.14, 10.34, 16.23], [2.05, 10.34, 16.23], [6.14, 4.43, 16.33], [2.05, 4.43, 16.33], [4.1, 9.95, 16.43], [0.0, 1.52, 16.52], [4.1, 1.45, 16.56], [0.0, 10.69, 16.57], [6.41, 2.82, 17.57], [1.79, 2.82, 17.57], [2.44, 0.0, 17.75], [5.75, 0.0, 17.75], [2.23, 5.9, 17.75], [5.96, 5.9, 17.75], [1.79, 8.99, 17.93], [6.41, 8.99, 17.93], [0.0, 1.11, 18.92], [4.1, 10.35, 18.94], [0.0, 10.28, 18.98], [4.1, 1.86, 19.07], [2.05, 7.37, 19.17], [6.14, 7.37, 19.17], [2.05, 1.47, 19.27], [6.14, 1.47, 19.27], [4.1, 7.76, 19.37], [0.0, 4.38, 19.46], [4.1, 4.45, 19.5], [0.0, 7.01, 19.51], [1.79, 3.09, 20.51], [6.41, 3.09, 20.51], [5.75, 5.9, 20.69], [2.44, 5.9, 20.69], [5.96, 0.0, 20.69], [2.23, 0.0, 20.69], [6.41, 8.72, 20.87], [1.79, 8.72, 20.87], [0.0, 4.79, 21.87], [4.1, 7.35, 21.88], [0.0, 7.42, 21.92], [4.1, 4.04, 22.01], [6.14, 10.34, 22.11], [2.05, 10.34, 22.11], [6.14, 4.43, 22.21], [2.05, 4.43, 22.21], [4.1, 9.95, 22.31], [8.17, 1.53, 22.44], [4.14, 1.47, 22.46], [8.19, 10.66, 22.42], [6.41, 2.8, 23.41], [1.71, 2.86, 23.46], [2.43, 0.0, 23.59], [5.79, 11.77, 23.67], [2.21, 5.9, 23.64], [5.92, 5.82, 23.75], [1.73, 8.97, 23.82], [6.45, 8.95, 23.81], [8.18, 1.2, 24.86], [4.07, 10.41, 24.78], [8.16, 10.26, 24.74], [4.12, 1.92, 24.83], [2.11, 7.34, 25.02], [6.13, 7.33, 25.09], [2.08, 1.59, 25.16], [6.13, 1.44, 25.25], [4.09, 7.82, 25.12], [0.07, 4.16, 25.4], [4.44, 4.35, 25.68], [8.19, 7.0, 25.42], [1.77, 3.07, 26.38], [6.3, 3.16, 26.24], [5.65, 6.13, 26.71], [2.33, 6.29, 26.87], [5.71, 0.02, 26.7], [2.47, 11.78, 26.37], [6.61, 8.85, 26.89], [1.53, 8.88, 26.74], [4.1, 7.29, 27.82], [0.24, 7.18, 27.65], [6.43, 10.46, 27.93], [1.74, 10.59, 27.65], [3.21, 10.32, 28.96], [8.18, 11.44, 28.2], [6.56, 1.64, 46.75], [7.83, 3.25, 46.71], [5.09, 5.01, 46.2], [4.28, 3.59, 46.38], [6.72, 4.84, 45.97], [7.93, 6.1, 45.91], [5.11, 8.21, 45.92], [4.14, 6.34, 45.73], [5.5, 2.38, 44.15], [6.56, 4.23, 43.96], [3.72, 6.12, 43.98], [2.6, 4.84, 43.88], [0.23, 3.61, 43.4], [1.01, 5.15, 43.28], [6.54, 7.19, 43.27], [5.16, 5.6, 43.12], [6.53, 1.66, 41.59], [7.91, 3.24, 41.44], [5.11, 5.14, 41.41], [4.31, 3.6, 41.28], [6.7, 4.84, 40.82], [7.85, 6.12, 40.69], [5.16, 8.18, 40.65], [4.16, 6.32, 40.51], [5.53, 2.38, 38.99], [6.52, 4.24, 38.85], [3.75, 6.12, 38.81], [2.6, 4.84, 38.68], [0.21, 3.6, 38.22], [1.01, 5.14, 38.09], [6.54, 7.18, 38.06], [5.17, 5.6, 37.91], [6.53, 1.66, 36.39], [7.91, 3.24, 36.25], [5.11, 5.14, 36.21], [4.31, 3.6, 36.08], [6.7, 4.84, 35.62], [7.85, 6.12, 35.49], [5.16, 8.18, 35.45], [4.16, 6.32, 35.31], [5.53, 2.37, 33.76], [6.52, 4.24, 33.65], [3.75, 6.12, 33.62], [2.61, 4.84, 33.51], [0.21, 3.61, 33.04], [1.03, 5.11, 32.92], [6.51, 7.19, 32.97], [5.15, 5.58, 32.71], [6.6, 1.68, 31.14], [7.94, 3.27, 31.02], [5.07, 5.21, 30.96], [4.29, 3.64, 30.86], [6.7, 4.83, 30.46], [7.76, 6.05, 30.68], [5.21, 8.23, 30.41], [4.13, 6.37, 30.12], [1.09, 5.57, 46.75], [2.37, 7.18, 46.71], [7.82, 8.95, 46.2], [7.01, 7.53, 46.38], [1.25, 8.77, 45.97], [2.47, 10.04, 45.91], [7.84, 0.34, 45.92], [6.87, 10.27, 45.73], [0.04, 6.32, 44.15], [1.1, 8.16, 43.96], [6.45, 10.06, 43.98], [5.33, 8.77, 43.88], [2.96, 7.54, 43.4], [3.74, 9.09, 43.28], [1.07, 11.12, 43.27], [7.89, 9.53, 43.12], [1.07, 5.6, 41.59], [2.44, 7.18, 41.44], [7.84, 9.07, 41.41], [7.04, 7.54, 41.28], [1.24, 8.77, 40.82], [2.39, 10.05, 40.69], [7.89, 0.31, 40.65], [6.89, 10.25, 40.51], [0.06, 6.32, 38.99], [1.06, 8.18, 38.85], [6.48, 10.05, 38.81], [5.33, 8.77, 38.68], [2.94, 7.54, 38.22], [3.74, 9.07, 38.09], [1.08, 11.11, 38.06], [7.9, 9.53, 37.91], [1.07, 5.6, 36.39], [2.44, 7.18, 36.25], [7.84, 9.07, 36.21], [7.04, 7.54, 36.08], [1.24, 8.77, 35.62], [2.39, 10.05, 35.49], [7.89, 0.31, 35.45], [6.89, 10.25, 35.31], [0.07, 6.31, 33.78], [1.04, 8.2, 33.65], [6.49, 10.06, 33.6], [5.33, 8.77, 33.51], [2.91, 7.53, 33.06], [3.72, 9.05, 32.96], [1.06, 11.14, 32.85], [7.89, 9.55, 32.66], [1.13, 5.57, 31.15], [2.46, 7.24, 31.0], [7.81, 9.12, 30.93], [7.09, 7.52, 30.99], [1.2, 8.85, 30.26], [2.41, 10.06, 30.42], [0.04, 0.68, 29.92], [6.54, 9.96, 30.02], [3.82, 9.51, 46.75], [5.1, 11.12, 46.71], [2.36, 1.08, 46.2], [1.55, 11.46, 46.38], [3.98, 0.9, 45.97], [5.2, 2.17, 45.91], [2.38, 4.27, 45.92], [1.41, 2.4, 45.73], [2.77, 10.25, 44.15], [3.83, 0.29, 43.96], [0.99, 2.19, 43.98], [8.06, 0.9, 43.88], [5.69, 11.48, 43.4], [6.47, 1.22, 43.28], [3.81, 3.25, 43.27], [2.43, 1.66, 43.12], [3.8, 9.53, 41.59], [5.18, 11.11, 41.44], [2.38, 1.2, 41.41], [1.58, 11.47, 41.28], [3.97, 0.9, 40.82], [5.12, 2.18, 40.69], [2.43, 4.24, 40.65], [1.43, 2.38, 40.51], [2.8, 10.25, 38.99], [3.79, 0.31, 38.85], [1.02, 2.18, 38.81], [8.06, 0.9, 38.68], [5.67, 11.47, 38.22], [6.47, 1.2, 38.09], [3.81, 3.24, 38.06], [2.44, 1.66, 37.91], [3.8, 9.53, 36.39], [5.18, 11.11, 36.25], [2.38, 1.2, 36.21], [1.58, 11.47, 36.08], [3.97, 0.9, 35.62], [5.12, 2.18, 35.49], [2.43, 4.24, 35.45], [1.43, 2.38, 35.31], [2.78, 10.26, 33.81], [3.8, 0.3, 33.64], [1.03, 2.19, 33.62], [8.07, 0.91, 33.5], [5.68, 11.47, 33.0], [6.5, 1.18, 32.89], [3.78, 3.28, 32.92], [2.45, 1.65, 32.76], [3.76, 9.47, 31.31], [5.12, 11.06, 31.03], [2.34, 1.25, 31.03], [1.58, 11.48, 30.91], [3.99, 0.91, 30.56], [5.04, 2.15, 30.68], [2.41, 4.08, 30.11], [1.35, 2.34, 30.18]], "relaxed_positions_A": [[0.01, 1.43, 7.01], [4.1, 1.38, 7.07], [2.07, 1.3, 7.62], [6.13, 1.26, 7.61], [8.16, 4.05, 7.77], [4.18, 4.57, 7.83], [1.9, 2.95, 8.63], [6.3, 2.93, 8.59], [5.84, 5.67, 8.79], [2.52, 5.72, 8.81], [6.1, 11.78, 8.99], [2.06, 11.71, 8.9], [6.6, 8.8, 9.09], [1.73, 8.58, 9.32], [0.02, 4.57, 9.98], [3.66, 7.38, 9.96], [8.13, 7.49, 8.47], [4.12, 3.99, 10.21], [6.16, 10.19, 10.37], [1.99, 10.26, 10.39], [6.13, 4.52, 10.46], [2.07, 4.44, 10.43], [4.07, 9.98, 10.55], [8.17, 1.46, 10.71], [4.15, 1.39, 10.75], [8.19, 10.74, 10.82], [6.38, 2.8, 11.65], [1.81, 2.85, 11.7], [2.43, 0.03, 11.86], [5.75, 0.02, 11.88], [2.3, 5.98, 11.74], [5.98, 5.85, 11.92], [1.86, 9.05, 12.15], [6.35, 9.03, 12.12], [0.0, 1.11, 13.04], [4.1, 10.35, 13.06], [0.0, 10.28, 13.1], [4.1, 1.86, 13.19], [2.05, 7.37, 13.29], [6.14, 7.37, 13.29], [2.05, 1.47, 13.39], [6.14, 1.47, 13.39], [4.1, 7.76, 13.49], [0.0, 4.38, 13.58], [4.1, 4.45, 13.62], [0.0, 7.01, 13.63], [1.79, 3.09, 14.63], [6.41, 3.09, 14.63], [5.75, 5.9, 14.81], [2.44, 5.9, 14.81], [5.96, 0.0, 14.81], [2.23, 0.0, 14.81], [6.41, 8.72, 14.99], [1.79, 8.72, 14.99], [0.0, 4.79, 15.98], [4.1, 7.35, 16.0], [0.0, 7.42, 16.04], [4.1, 4.04, 16.13], [6.14, 10.34, 16.23], [2.05, 10.34, 16.23], [6.14, 4.43, 16.33], [2.05, 4.43, 16.33], [4.1, 9.95, 16.43], [0.0, 1.52, 16.52], [4.1, 1.45, 16.56], [0.0, 10.69, 16.57], [6.41, 2.82, 17.57], [1.79, 2.82, 17.57], [2.44, 0.0, 17.75], [5.75, 0.0, 17.75], [2.23, 5.9, 17.75], [5.96, 5.9, 17.75], [1.79, 8.99, 17.93], [6.41, 8.99, 17.93], [0.0, 1.11, 18.92], [4.1, 10.35, 18.94], [0.0, 10.28, 18.98], [4.1, 1.86, 19.07], [2.05, 7.37, 19.17], [6.14, 7.37, 19.17], [2.05, 1.47, 19.27], [6.14, 1.47, 19.27], [4.1, 7.76, 19.37], [0.0, 4.38, 19.46], [4.1, 4.45, 19.5], [0.0, 7.01, 19.51], [1.79, 3.09, 20.51], [6.41, 3.09, 20.51], [5.75, 5.9, 20.69], [2.44, 5.9, 20.69], [5.96, 0.0, 20.69], [2.23, 0.0, 20.69], [6.41, 8.72, 20.87], [1.79, 8.72, 20.87], [0.0, 4.79, 21.87], [4.1, 7.35, 21.88], [0.0, 7.42, 21.92], [4.1, 4.04, 22.01], [6.14, 10.34, 22.11], [2.05, 10.34, 22.11], [6.14, 4.43, 22.21], [2.05, 4.43, 22.21], [4.1, 9.95, 22.31], [8.16, 1.53, 22.44], [4.13, 1.46, 22.45], [8.19, 10.66, 22.43], [6.42, 2.81, 23.42], [1.7, 2.86, 23.46], [2.44, 0.01, 23.58], [5.79, 11.78, 23.66], [2.21, 5.91, 23.63], [5.92, 5.81, 23.77], [1.74, 8.98, 23.83], [6.46, 8.96, 23.83], [8.17, 1.17, 24.85], [4.07, 10.42, 24.77], [8.18, 10.27, 24.74], [4.12, 1.92, 24.83], [2.13, 7.34, 25.02], [6.14, 7.33, 25.09], [2.08, 1.6, 25.16], [6.13, 1.44, 25.25], [4.11, 7.81, 25.12], [0.06, 4.16, 25.36], [4.48, 4.38, 25.65], [8.21, 6.99, 25.43], [1.72, 3.07, 26.38], [6.32, 3.16, 26.26], [5.66, 6.15, 26.72], [2.37, 6.29, 26.86], [5.7, 0.02, 26.69], [2.46, 11.77, 26.36], [6.66, 8.86, 26.89], [1.56, 8.87, 26.74], [4.1, 7.31, 27.81], [0.28, 7.17, 27.65], [6.41, 10.46, 27.93], [1.74, 10.59, 27.64], [3.2, 10.32, 28.96], [8.16, 11.42, 28.18], [6.54, 1.64, 46.76], [7.82, 3.26, 46.72], [5.07, 5.02, 46.21], [4.27, 3.6, 46.39], [6.7, 4.84, 45.98], [7.92, 6.11, 45.92], [5.1, 8.21, 45.93], [4.13, 6.34, 45.74], [5.49, 2.39, 44.16], [6.55, 4.23, 43.97], [3.71, 6.13, 43.99], [2.59, 4.84, 43.88], [0.21, 3.61, 43.41], [1.0, 5.16, 43.29], [6.52, 7.19, 43.27], [5.15, 5.6, 43.13], [6.52, 1.67, 41.6], [7.89, 3.25, 41.45], [5.09, 5.14, 41.42], [4.29, 3.61, 41.29], [6.69, 4.85, 40.82], [7.84, 6.13, 40.7], [5.14, 8.19, 40.66], [4.15, 6.32, 40.52], [5.51, 2.39, 39.0], [6.51, 4.25, 38.86], [3.74, 6.13, 38.82], [2.59, 4.85, 38.69], [0.2, 3.61, 38.23], [1.0, 5.14, 38.1], [6.53, 7.18, 38.06], [5.16, 5.6, 37.92], [6.52, 1.67, 36.4], [7.89, 3.25, 36.26], [5.09, 5.14, 36.22], [4.29, 3.61, 36.09], [6.69, 4.85, 35.63], [7.84, 6.13, 35.5], [5.14, 8.19, 35.46], [4.15, 6.32, 35.32], [5.51, 2.38, 33.77], [6.51, 4.25, 33.64], [3.73, 6.13, 33.62], [2.59, 4.84, 33.51], [0.2, 3.61, 33.04], [1.02, 5.12, 32.92], [6.5, 7.19, 32.95], [5.14, 5.59, 32.72], [6.58, 1.68, 31.15], [7.93, 3.27, 31.02], [5.05, 5.22, 30.96], [4.28, 3.65, 30.87], [6.68, 4.83, 30.49], [7.75, 6.06, 30.67], [5.19, 8.24, 30.39], [4.12, 6.38, 30.13], [1.08, 5.58, 46.76], [2.36, 7.19, 46.72], [7.81, 8.95, 46.21], [7.0, 7.54, 46.39], [1.24, 8.78, 45.98], [2.46, 10.04, 45.92], [7.83, 0.34, 45.93], [6.86, 10.28, 45.74], [0.02, 6.32, 44.16], [1.09, 8.17, 43.97], [6.44, 10.07, 43.99], [5.32, 8.78, 43.88], [2.94, 7.55, 43.41], [3.73, 9.09, 43.29], [1.06, 11.13, 43.27], [7.88, 9.54, 43.13], [1.06, 5.6, 41.6], [2.43, 7.19, 41.45], [7.82, 9.08, 41.42], [7.03, 7.55, 41.29], [1.22, 8.78, 40.82], [2.37, 10.06, 40.7], [7.88, 0.32, 40.66], [6.88, 10.26, 40.52], [0.05, 6.32, 39.0], [1.05, 8.19, 38.86], [6.47, 10.06, 38.82], [5.32, 8.78, 38.69], [2.93, 7.54, 38.23], [3.73, 9.08, 38.1], [1.07, 11.12, 38.06], [7.89, 9.54, 37.92], [1.06, 5.6, 36.4], [2.43, 7.19, 36.26], [7.82, 9.08, 36.22], [7.03, 7.55, 36.09], [1.22, 8.78, 35.63], [2.37, 10.06, 35.5], [7.88, 0.32, 35.46], [6.88, 10.26, 35.32], [0.05, 6.32, 33.78], [1.03, 8.21, 33.65], [6.48, 10.06, 33.6], [5.32, 8.78, 33.52], [2.9, 7.53, 33.06], [3.71, 9.06, 32.97], [1.05, 11.15, 32.84], [7.88, 9.55, 32.67], [1.11, 5.58, 31.16], [2.44, 7.25, 30.99], [7.79, 9.12, 30.93], [7.06, 7.53, 30.98], [1.19, 8.86, 30.27], [2.41, 10.07, 30.41], [0.03, 0.69, 29.88], [6.54, 9.98, 30.03], [3.81, 9.51, 46.76], [5.09, 11.13, 46.72], [2.34, 1.08, 46.21], [1.54, 11.47, 46.39], [3.97, 0.91, 45.98], [5.19, 2.17, 45.92], [2.37, 4.28, 45.93], [1.4, 2.41, 45.74], [2.76, 10.26, 44.16], [3.82, 0.3, 43.97], [0.98, 2.2, 43.99], [8.05, 0.91, 43.88], [5.68, 11.48, 43.41], [6.46, 1.22, 43.29], [3.79, 3.26, 43.27], [2.42, 1.67, 43.13], [3.79, 9.54, 41.6], [5.16, 11.12, 41.45], [2.36, 1.21, 41.42], [1.56, 11.48, 41.29], [3.95, 0.91, 40.82], [5.1, 2.19, 40.7], [2.41, 4.25, 40.66], [1.42, 2.39, 40.52], [2.78, 10.26, 39.0], [3.78, 0.32, 38.86], [1.01, 2.19, 38.82], [8.05, 0.91, 38.69], [5.66, 11.48, 38.23], [6.46, 1.21, 38.1], [3.8, 3.25, 38.06], [2.43, 1.67, 37.92], [3.79, 9.54, 36.4], [5.16, 11.12, 36.26], [2.36, 1.21, 36.22], [1.56, 11.48, 36.09], [3.95, 0.91, 35.63], [5.1, 2.19, 35.5], [2.41, 4.25, 35.46], [1.42, 2.39, 35.32], [2.77, 10.27, 33.82], [3.79, 0.32, 33.65], [1.02, 2.19, 33.62], [8.06, 0.92, 33.51], [5.67, 11.48, 33.01], [6.49, 1.19, 32.89], [3.76, 3.29, 32.91], [2.44, 1.66, 32.76], [3.75, 9.49, 31.31], [5.11, 11.08, 31.03], [2.33, 1.25, 31.02], [1.57, 11.49, 30.9], [3.98, 0.92, 30.56], [5.02, 2.16, 30.68], [2.4, 4.11, 30.08], [1.34, 2.36, 30.18]], "largest_force_eV_per_A": 0.052}, "notes_on_the_results": {"warnings": ["PbZrO₃'s bare levels, and so the dipole, are those of its partly filled plane, and may be far from a real surface's. So may the line-up, where the crystals hardly bond.", "The joined cell has rearranged, moving an atom of O in PbZrO₃ by 1.2 Å, and another search could end elsewhere.", "The crystals have begun to react or mix, and the values include that. These atoms have lost at least half of their shortest bonds to their own crystal, and are bonded to the other: 1 O of PbZrO₃ (from Zr to Si)."]}, "run_times": ["structure search with the learned potential PET-MAD and D3 (308 atoms): 1,190 s on 16 vCPUs (AMD EPYC).", "r²SCAN+rVV10 potentials and edges of a bulk crystal in our DFT code, 2 runs (16 to 40 atoms): 6 to 16 s each on 16 vCPUs (AMD EPYC, Intel Xeon).", "HSE06 band edges of a bulk crystal in our DFT code (40 atoms): 50 s on 60 vCPUs (AMD EPYC).", "HSE06 band edges of a bulk crystal in our DFT code (16 atoms): 16 s on 16 vCPUs (AMD EPYC).", "r²SCAN+rVV10 relaxation of a slab in our DFT code, 5 runs (140 to 308 atoms): 129 to 981 s each on 16 vCPUs (AMD EPYC, Intel Xeon).", "r²SCAN+rVV10 single point of a slab in our DFT code, 5 runs (140 to 308 atoms): 124 to 718 s each on 16 vCPUs (Intel Xeon)."]}